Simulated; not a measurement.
{"step": "SiF3N(CH3)2* → SiF2N(CH3)2* + F*", "face": "ZrSi₂(021)", "method": "r²SCAN+rVV10 single points in two plane-wave PAW programs, our DFT code and VASP 6.6.1 (at 600 eV, mostly on its GW or hard potentials, with real-space projectors and from a rough start in RPBE), on a saddle and the minima on its two sides, as rev-vdW-DF2 made them from a learned potential's path. They share the slab of 54 atoms, the k-mesh and the smearing. Both values are without spin, so that they can be compared. rev-vdW-DF2 found no moment at the saddle, though r²SCAN may have a lower, magnetic state. The minima needn't be the lowest states of the reactants and products, and a star marks what is adsorbed. This tests the programs, and says nothing of the functional's own error.", "bonded": {"before": "F to 1 Zr", "top": "Si to 1 Si; F to 1 Zr", "after": "Si to 1 Si; F to 1 Zr"}, "top_above_the_minimum_before_it_eV": {"our DFT code": 0.399, "VASP": 0.398, "difference": "0.001 eV, 0.3% of their mean size"}, "top_above_the_minimum_after_it_eV": {"our DFT code": 0.272, "VASP": 0.29, "difference": "0.018 eV, 6.4% of their mean size"}, "run_times": ["r²SCAN+rVV10 single point on a slab in our DFT code, with a search for lower electronic states, 3 runs (67 atoms): 94 to 387 s each on 16 vCPUs (AMD EPYC, Intel Xeon)."]}